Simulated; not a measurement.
{"formula": "Mg6PdO8", "space_group": "Fm-3m", "property": "lattice thermal conductivity", "of": {"temperature_K": 600}, "method": {"name": "the phonons' Boltzmann equation with three-phonon, four-phonon and isotope scattering, and wave-like tunnelling between branches, on forces from r²SCAN", "program": "The DFT code, phono3py 4.13 and FourPhonon 1.3, with our own scripts for the force constants", "known_error": "In our test of r²SCAN near 300 K on 44 crystals that are bonded in three dimensions, it lay typically 13% above single crystals' measured values and 50% above polycrystals', and one in ten was off by a factor of 2."}, "notes": ["The crystal is taken as perfectly ordered, and any mixing of its elements on one kind of site, as in a solid solution, would usually lower the conductivity, and greatly if their masses differ widely.", "The conductivity is a mean over directions, for the perfect lattice as it is at 0 K, whether or not that survives to this temperature.", "The force constants were fitted to the forces in 42 randomly displaced supercells, with Born charges found by perturbation theory with r²SCAN.", "The strongest bonds set the cubic forces' share, which says little of a loosely held atom.", "The carriers' medians are weighted by the heat that each mode carries, and that of the free path needn't be the product of the other two. These medians follow whichever modes still carry the heat, so more scattering can raise them.", "Branches are counted from the lowest at each wavevector.", "The phonons' mesh has 729 wavevectors, and a listed mode's share of the heat is that of all its equivalent wavevectors together. The modes nearest Γ also stand for the longer waves that the mesh misses, so their shares, and those of the lowest frequencies, depend on the mesh.", "Tunnelling between branches is in the conductivity, and is left out of the shares of the heat and of the medians.", "The grains' walls are taken to scatter every phonon.", "An element's sites are numbered in the order in which the structure lists them.", "Wavevectors q are in the reciprocal axes of the conventional cell.", "The remaining notes are on the crystal's structure and ground state.", "In our tests on compounds of Rh, Ir, Pd, Pt or Au with oxygen or a halogen, the gap in r²SCAN was typically 30 to 50% narrower than HSE06's, which may itself be too wide."], "values": {"conductivity_W_per_m_K": 8.2, "isotopically_pure_conductivity_W_per_m_K": 8.3, "conductivity_in_100_nm_grains_W_per_m_K": 6.0, "frequency_below_which_heat_is_carried_in_100_nm_grains_cm-1": {"50%": 138, "90%": 418}, "percent_of_heat_by_the_lowest_three_branches_in_100_nm_grains": 67, "lattice_thermal_diffusivity_mm2_per_s": 2.2, "isochoric_heat_capacity_MJ_per_m3_K": 3.82, "heat_carriers": {"median_free_path_nm": 21, "median_speed_km_per_s": 4.7, "median_lifetime_ps": 4.2, "percent_of_heat_capacity_that_carries_half_the_heat": 0.76}, "frequency_below_which_heat_is_carried_cm-1": {"50%": 108, "90%": 369}, "percent_of_heat_by_frequency_cm-1": {"0 to 50": 15, "50 to 100": 31, "100 to 150": 22, "150 to 200": 10, "200 to 250": 3, "250 to 300": 4, "300 to 350": 4, "350 to 400": 4, "400 to 450": 2, "450 to 500": 2, "over 500": 5}, "percent_of_heat_by_branch": {"1": 17, "2": 35, "3": 24, "4": 2, "5": 1, "6": 1, "7 to 45": 20}, "modes_that_carry_the_most_heat": [{"branch": 3, "at": "q = (1/9, 1/9, 1/9)", "equivalent_wavevectors": 8, "frequency_cm-1": 64, "speed_km_per_s": 8.2, "lifetime_ps": 20, "percent_of_heat": 10.2}, {"branch": 1, "at": "q = (2/9, 0, 0)", "equivalent_wavevectors": 6, "frequency_cm-1": 45, "speed_km_per_s": 5.0, "lifetime_ps": 46, "percent_of_heat": 6.2}, {"branch": 2, "at": "q = (2/9, 0, 0)", "equivalent_wavevectors": 6, "frequency_cm-1": 45, "speed_km_per_s": 5.0, "lifetime_ps": 46, "percent_of_heat": 6.2}, {"branch": 2, "at": "q = (2/9, 2/9, 0)", "equivalent_wavevectors": 12, "frequency_cm-1": 64, "speed_km_per_s": 5.1, "lifetime_ps": 25, "percent_of_heat": 5.7}, {"branch": 2, "at": "q = (4/9, 2/9, 0)", "equivalent_wavevectors": 24, "frequency_cm-1": 99, "speed_km_per_s": 4.8, "lifetime_ps": 12, "percent_of_heat": 4.0}, {"branch": 2, "at": "q = (1/3, 1/9, 1/9)", "equivalent_wavevectors": 24, "frequency_cm-1": 72, "speed_km_per_s": 4.7, "lifetime_ps": 7.1, "percent_of_heat": 2.5}, {"branch": 3, "at": "q = (1/3, 1/9, 1/9)", "equivalent_wavevectors": 24, "frequency_cm-1": 116, "speed_km_per_s": 7.1, "lifetime_ps": 3.0, "percent_of_heat": 2.4}, {"branch": 3, "at": "q = (2/9, 2/9, 0)", "equivalent_wavevectors": 12, "frequency_cm-1": 100, "speed_km_per_s": 7.4, "lifetime_ps": 4.4, "percent_of_heat": 2.1}], "heat_capacity_weighted_anharmonic_linewidth_percent_of_frequency": 2.3, "cubic_forces_at_classical_thermal_displacements_percent_of_harmonic": 20, "four_phonon_percent_of_heat_carrying_phonons_scattering": 9, "tunnelling_percent_of_conductivity": 11}, "structure": {"cell": {"a": 8.429}, "sites": [["Mg", "24d", 0, 0.25, 0.25], ["Pd", "4a", 0, 0, 0], ["O", "8c", 0.25, 0.25, 0.25], ["O", "24e", 0.2377, 0, 0]], "relaxed_in": "r²SCAN", "starting_structure": "a guess, made by putting other elements into another crystal's structure, and relaxing or resizing it with learned potentials"}, "ground_state": {"method": "r²SCAN", "program": "dft", "energy_above_hull_meV_per_atom": 0, "magnetic_order": "none"}, "notes_on_the_results": {"notes": ["The conductivity would be 11% higher without four-phonon scattering, and unchanged in the relaxation-time approximation.", "Our own correction for the longest sound waves, which phono3py's mesh samples poorly, gives 12% of the conductivity.", "Tunnelling isn't calculated again for the mean values without four-phonon scattering, with one isotope of each element and in grains, but is held at 0.91 W/(m K).", "By the fitted force constants, the lowest optical mode at Γ is 217 cm⁻¹, with 96% of its kinetic energy on Mg; and the lowest mode of the waves that double the cell, at L, is 128 cm⁻¹, moving the atoms mostly across the wavevector, with 44% of its kinetic energy on Pd, 29% on O (24% on O2) and 27% on Mg.", "A separate calculation of its harmonic spectrum, by frozen waves, found no imaginary mode at its own wavevectors."]}, "run_times": {"this_property": ["Drawing of randomly displaced supercells: 1 s on 4 vCPUs (Intel Xeon).", "r²SCAN single point, 28 runs: from 12 s (45 atoms, 4 k-points) to 28 s (75 atoms, 4 k-points) on 4 vCPUs (AMD EPYC), summing to 10 min.", "r²SCAN single point, 18 runs: from 7 s (60 atoms, 2×2×2 k-mesh) to 22 s (75 atoms, 12 k-points) on 16 vCPUs (AMD EPYC), summing to 3.9 min.", "r²SCAN DFPT permittivity and Born charges with their ground state (15 atoms, 5×5×5 k-mesh, further k-points of its own for the field's response): 12 s on 16 vCPUs (AMD EPYC).", "phono3py and FourPhonon, phonon Boltzmann transport with three-phonon scattering and randomly sampled four-phonon processes, after a fit of force constants to given forces (15 atoms, 729 three-phonon q-points): 97 s on 16 vCPUs (Intel Xeon).", "Together these used 2.2 vCPU-hours."]}}